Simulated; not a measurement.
{"property": "how strain changes a point defect's energies", "host": "rutile SnO2", "formula": "SnO2", "defect": "a vacancy of O paired with a vacancy of Sn", "symbol": "v_O–v_Sn", "method": "Plane-wave PAW DFT, in a supercell of 120 sites with one k-point away from Γ, Gaussian smearing of 0.01 eV and no symmetry, at 0 K and without vibrations, dispersion or spin–orbit coupling. Each charge starts from its own lowest site, structure and spin, which a search of many sites, rebonded shapes and random moves had found in r²SCAN and HSE06, without strain and with an older build. HSE06 relaxed the atoms to 0.005 eV/Å without strain, and to 0.01 at each strain of the series. DD-r²SCAN and r²SCAN each moved the atoms again, without strain. Each method has its own lattice and elastic constants, and its cutoff's middle is 510 eV in HSE06, 570 eV in DD-r²SCAN and 570 eV in r²SCAN. DD-r²SCAN is a dielectric-dependent global hybrid on r²SCAN, whose 24.3% of exact exchange is the inverse of r²SCAN's optical permittivity. G₀W₀ gives only the slope of the host's gap, on r²SCAN's orbitals and lattice and among 4×4×4 k-points, and warned that its gap or screening isn't converged. Each relaxed cell was searched for lower electronic states, with an open shell's net spin held. A strained one starts from the unstrained structure and magnetic order, so another form may come lower under strain. Dipoles come from the stress less the perfect supercell's, averaged over the defect's own symmetry. Charged formation energies have Kumagai and Oba's correction, with r²SCAN's static permittivity and its slope in the strain. Their dipoles take the band edge's own slope, in place of the program's estimated offset.", "known_error": "Against measurements, and as a share of their mean size, HSE06 missed the volumes of 12 dopants in Si, Ge, GaAs and diamond by 20% on average, the pressure shifts of 16 levels in Si, Ge, GaAs and InP by 19%, and the traceless dipoles of 6 defects in Si and diamond by 26%, with every clear sign right. Most of those levels' shifts are largely the band's own. No other host was checked, and so no oxide or nitride.", "definitions": "Strain and stress are positive in tension. The conventional cell's a lies along x and its b in the plane of x and y, and tensors are listed as xx, yy, zz, yz, xz and xy. The elastic dipole is minus the formation energy's slope in the strain, with the atoms' chemical potentials fixed. The relaxation volume is that energy's slope in the pressure, where 1 Å³ is 6.24 meV/GPa. It's the crystal's change of volume at a fixed number of sites. An atom's listed neighbours are only its nearest, and may leave out bonds that are over about a tenth longer. So these volumes and the series leave out the new site that a vacancy's atom may take elsewhere, which its formation volume and enthalpy would include. A charged defect's values depend on where its electrons go, and have the Fermi level tied to the valence band's top unless they name the conduction band. Where a strain splits either edge, dipoles and slopes take its mean, while the series takes the highest valence state and the lowest conduction one. Under biaxial strain the crystal is a film on the named plane with a free face, and under uniaxial stress a bar along the named direction with free sides, both by linear elasticity. Slopes are for the printed orientation under each equivalent plane or direction. The series takes at each sign the one that lowers the energy most, as if the defect could turn. Each charge is oriented and turned by itself, so the difference of two charges' printed slopes needn't be a level's. The values hold only for the printed form and its copies under the host's symmetry. Any form on an unlike site or along an unlike bond wasn't strained, though it can lie close in energy and have slopes of the other sign.", "notes": ["By the search it can also take the charge +1 and +2, at which it wasn't strained.", "All the methods share a supercell and k-point that needn't have the host's symmetry. Where an unpaired electron has nearly equal orbitals to choose from, that can pick one or turn the dipole."], "host_crystal": {"space_group": "P4_2/mnm", "a_b_c_Å": {"HSE06": [4.755, 4.755, 3.188], "DD-r²SCAN": [4.721, 4.721, 3.172], "r²SCAN": [4.76, 4.76, 3.201]}, "volume_per_atom_Å3": {"HSE06": 12.01, "DD-r²SCAN": 11.78, "r²SCAN": 12.08}, "bulk_modulus_GPa": {"HSE06": 206, "DD-r²SCAN": 227, "r²SCAN": 203}, "elastic_constants_in_HSE06_GPa": {"C11": 259, "C12": 173, "C13": 155, "C33": 454, "C44": 101, "C66": 206}, "band_gap_eV": {"HSE06": 2.94, "DD-r²SCAN": 4.32, "r²SCAN": 1.78}, "gap_under_pressure_meV_per_GPa": {"HSE06": 55.0, "DD-r²SCAN": 53.7, "r²SCAN": 53.5, "G₀W₀": 69.0}, "dipole_to_add_per_unit_charge_for_the_conduction_band_in_HSE06_eV": [10.5, 10.5, 15.2, 0.0, 0.0, 0.0]}, "states": [{"charge": -1, "net_spin_μB": 1, "structure_in_HSE06": {"point_group_within_0.04_Å": "1", "in_words": "A site of O, which in the perfect crystal has 3 neighbours at a mean 2.06 Å, is empty, with 2 Sn at 2.28 to 2.29 Å from its middle. A site of Sn, which in the perfect crystal has 6 neighbours at a mean 2.06 Å, is empty, with 5 O at 2.11 to 2.25 Å from its middle. The largest moments, in μB, are 0.86 on O.", "nearest_atoms_Å": ["O -1.01 -1.96 0.80", "O 1.91 1.09 0.77", "O 1.41 -1.40 -0.88", "O -0.52 0.51 2.48", "O 1.62 -1.30 2.54", "Sn -2.06 2.08 -0.77", "Sn 0.65 -0.64 -2.47"]}, "elastic_dipole_eV": {"HSE06": [9.2, 10.6, 2.7, 3.9, -4.6, -7.3], "DD-r²SCAN": [9.0, 10.5, 2.1, 3.9, -4.7, -7.9], "r²SCAN": [7.4, 9.0, 1.8, 3.6, -4.5, -6.1]}, "relaxation_volume_Å3": {"HSE06": 6.7, "DD-r²SCAN": 5.9, "r²SCAN": 5.6}, "relaxation_volume_with_the_Fermi_level_at_the_conduction_band_Å3": {"HSE06": -2.1, "DD-r²SCAN": -2.7, "r²SCAN": -3.0}, "slopes_of_the_formation_energy": {"meV_per_%_of_biaxial_strain": {"(0 0 1)": {"HSE06": -179, "DD-r²SCAN": -180, "r²SCAN": -152}}, "meV_per_%_of_strain_under_uniaxial_stress": {"[1 0 0]": {"HSE06": -26, "DD-r²SCAN": -24, "r²SCAN": -18}, "[0 1 0]": {"HSE06": -48, "DD-r²SCAN": -48, "r²SCAN": -43}}}}, {"charge": -2, "net_spin_μB": 0, "structure_in_HSE06": {"point_group_within_0.1_Å": "m", "in_words": "A site of Sn, which in the perfect crystal has 6 neighbours at a mean 2.06 Å, is empty, with 5 O at 2.12 to 2.21 Å from its middle. A site of O, which in the perfect crystal has 3 neighbours at a mean 2.06 Å, is empty, with 2 Sn at 2.27 to 2.30 Å from its middle.", "nearest_atoms_Å": ["O 1.07 1.92 -0.77", "O -1.92 -1.08 -0.77", "O -1.40 1.40 0.90", "O 0.52 -0.54 -2.50", "O -1.46 1.46 -2.50", "Sn 2.06 -2.07 0.77", "Sn -0.65 0.64 2.49"]}, "elastic_dipole_eV": {"HSE06": [10.4, 10.4, 5.0, 2.8, -2.8, -4.5], "DD-r²SCAN": [10.3, 10.3, 4.6, 2.9, -2.9, -5.0], "r²SCAN": [9.3, 9.3, 4.0, 2.7, -2.7, -3.9]}, "relaxation_volume_Å3": {"HSE06": 7.4, "DD-r²SCAN": 6.5, "r²SCAN": 6.6}, "relaxation_volume_with_the_Fermi_level_at_the_conduction_band_Å3": {"HSE06": -10.2, "DD-r²SCAN": -10.7, "r²SCAN": -10.5}, "slopes_of_the_formation_energy": {"meV_per_%_of_biaxial_strain": {"(0 0 1)": {"HSE06": -174, "DD-r²SCAN": -175, "r²SCAN": -159}}, "meV_per_%_of_strain_under_uniaxial_stress": {"[1 0 0], [0 1 0]": {"HSE06": -36, "DD-r²SCAN": -35, "r²SCAN": -32}}}}], "levels": [{"transition": "(-1/-2)", "above_the_valence_band_eV": {"HSE06": 1.91, "DD-r²SCAN": 2.63, "r²SCAN": 1.04}, "growth_of_its_distance_from_the_valence_band_meV_per_GPa": {"HSE06": 4, "DD-r²SCAN": 4, "r²SCAN": 7}, "growth_of_its_distance_from_the_conduction_band_meV_per_GPa": {"HSE06": 51, "DD-r²SCAN": 50, "r²SCAN": 47}}], "agreement_of_the_methods": "Each of the defect's volumes and slopes has 3 methods. Of the 11 that aren't close to zero, they agree on every sign, and their range is a median 13% of the largest size. They agree on the order of the charges' volumes.", "series_in_HSE06": {"hydrostatic_pressure": {"volume_change_%": [-1.5, 0.0, 1.5], "pressure_GPa": [3.22, 0.0, -2.96], "band_gap_eV": [3.117, 2.944, 2.778], "charge_-1": {"change_in_formation_energy_meV": [111, 0, -146], "mean_distance_from_an_empty_site_of_O_to_its_neighbours_Å": [2.257, 2.283, 2.31], "mean_distance_from_an_empty_site_of_Sn_to_its_neighbours_Å": [2.128, 2.161, 2.194]}, "charge_-2": {"change_in_formation_energy_meV": [124, 0, -159], "mean_distance_from_an_empty_site_of_Sn_to_its_neighbours_Å": [2.131, 2.162, 2.195], "mean_distance_from_an_empty_site_of_O_to_its_neighbours_Å": [2.261, 2.287, 2.313]}, "(-1/-2)_above_the_valence_band_eV": [1.923, 1.91, 1.897]}, "biaxial_strain_on_(0 0 1)": {"strain_%": [-2.0, -1.0, 0.0, 1.0, 2.0], "stress_GPa": [-6.99, -3.38, 0.0, 3.14, 6.02], "volume_change_per_unit_strain": 1.32, "band_gap_eV": [3.184, 3.058, 2.944, 2.844, 2.76], "rise_of_the_valence_top_beyond_its_mean_slope_meV": [-8, -2, 0, -2, -9], "charge_-1": {"change_in_formation_energy_meV": [255, 154, 0, -198, -433], "mean_distance_from_an_empty_site_of_O_to_its_neighbours_Å": [2.236, 2.259, 2.283, 2.308, 2.333], "mean_distance_from_an_empty_site_of_Sn_to_its_neighbours_Å": [2.111, 2.136, 2.161, 2.185, 2.208]}, "charge_-2": {"change_in_formation_energy_meV": [252, 151, 0, -193, -422], "mean_distance_from_an_empty_site_of_Sn_to_its_neighbours_Å": [2.111, 2.138, 2.162, 2.186, 2.209], "mean_distance_from_an_empty_site_of_O_to_its_neighbours_Å": [2.24, 2.263, 2.287, 2.311, 2.335]}, "(-1/-2)_above_the_valence_band_eV": [1.908, 1.908, 1.91, 1.915, 1.921]}, "uniaxial_stress_along_[1 0 0]_unless_another_is_named": {"strain_%": [-1.0, 0.0, 1.0], "stress_GPa": [-1.34, 0.0, 1.36], "volume_change_per_unit_strain": 0.27, "band_gap_eV": [2.968, 2.944, 2.923], "charge_-1": {"direction": ["[1 0 0]", null, "[0 1 0]"], "change_in_formation_energy_meV": [22, 0, -51], "mean_distance_from_an_empty_site_of_O_to_its_neighbours_Å": [2.279, 2.283, 2.289], "mean_distance_from_an_empty_site_of_Sn_to_its_neighbours_Å": [2.157, 2.161, 2.167]}, "charge_-2": {"change_in_formation_energy_meV": [33, 0, -34], "mean_distance_from_an_empty_site_of_Sn_to_its_neighbours_Å": [2.158, 2.162, 2.168], "mean_distance_from_an_empty_site_of_O_to_its_neighbours_Å": [2.283, 2.287, 2.291]}, "(-1/-2)_above_the_valence_band_eV": [1.921, 1.91, 1.927]}}, "run_times": ["HSE06 relaxation and search for lower states of the perfect supercell, in the DFT code (120 atoms): 27 s on one H200.", "HSE06 relaxation and search for lower states, in the DFT code, 2 runs (118 atoms): 22 to 34 s each on one H200.", "HSE06 relaxations and searches for lower states under strain of the perfect supercell, in the DFT code, 3 runs (120 atoms): 38 to 43 s each on one H200.", "HSE06 relaxations and searches for lower states under strain of the perfect supercell, in the DFT code (120 atoms): 67 s on one H100.", "HSE06 relaxations and searches for lower states under strain, in the DFT code, 2 runs (118 atoms): 134 to 192 s each on one H200.", "DD-r²SCAN relaxation and search for lower states of the perfect supercell, in the DFT code (120 atoms): 31 s on one H200.", "DD-r²SCAN relaxation and search for lower states, in the DFT code, 2 runs (118 atoms): 30 to 46 s each on one H200.", "r²SCAN relaxation and search for lower states of the perfect supercell, in the DFT code (120 atoms): 69 s on 8 vCPUs (AMD EPYC).", "r²SCAN relaxation and search for lower states, in the DFT code, 2 runs (118 atoms): 141 to 243 s each on 8 vCPUs (AMD EPYC)."]}